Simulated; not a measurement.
{"series": "Pairs of B on a site of Si with a defect on a site of Si in 4H-SiC, at the charge 0", "what_changes": "the partner", "about": "These values are gathered from the members' own records, and the series may have further members that aren't given here. A pair of members is compared in the methods that have both. The methods disagree on it if two put it in opposite orders, each by more than any stated margin, and it's otherwise too close to tell if one is within that margin. Signs are counted likewise. A percentage is null where the mean size is within the margin. Agreement between methods doesn't show that they're right.", "quantities": [{"quantity": "the relaxation volume, in Å³", "methods_and_checks": ["Plane-wave PAW DFT, from supercells' stresses, with each method on its own lattice. Against measurements, and as a share of their mean size, HSE06 missed the volumes of 12 dopants in Si, Ge, GaAs and diamond by 20% on average, the pressure shifts of 16 levels in Si, Ge, GaAs and InP by 19%, and the traceless dipoles of 6 defects in Si and diamond by 26%, with every clear sign right. Most of those levels' shifts are largely the band's own. No other host was checked, and so no oxide or nitride."], "members": [{"member": "Al on a site of Si", "HSE06": 0.0, "DD-r²SCAN": 0.0, "r²SCAN": -1.1}, {"member": "As on a site of Si", "HSE06": -4.7, "DD-r²SCAN": -4.5, "r²SCAN": -4.4}, {"member": "B on a site of Si", "HSE06": -9.7, "DD-r²SCAN": -9.5, "r²SCAN": -9.7}, {"member": "Be on a site of Si", "HSE06": -5.8, "DD-r²SCAN": -5.5, "r²SCAN": -6.0}, {"member": "C on a site of Si", "HSE06": -13.5, "DD-r²SCAN": -13.1, "r²SCAN": -13.2}, {"member": "Ga on a site of Si", "HSE06": -1.2, "DD-r²SCAN": -1.1, "r²SCAN": -1.8}, {"member": "Mg on a site of Si", "HSE06": 0.8, "DD-r²SCAN": 0.9, "r²SCAN": 0.8}, {"member": "P on a site of Si", "HSE06": -9.1, "DD-r²SCAN": -8.8, "r²SCAN": -8.9}, {"member": "Sc on a site of Si", "HSE06": -0.4, "DD-r²SCAN": -0.1, "r²SCAN": 0.0}, {"member": "vanadium on a site of Si", "HSE06": -4.8, "DD-r²SCAN": -4.5, "r²SCAN": -4.4}], "agreement": {"margin": 0.7, "all methods": {"on_each_member's_sign": {"agree": 8, "disagree": 0, "too_close_to_tell": 2}, "on_each_pair's_order": {"agree": 41, "disagree": 0, "too_close_to_tell": 4}}, "DD-r²SCAN against HSE06": {"on_each_member's_sign": {"agree": 8, "disagree": 0, "too_close_to_tell": 2}, "on_each_pair's_order": {"agree": 42, "disagree": 0, "too_close_to_tell": 3}, "mean_difference": 0.22, "mean_absolute_difference_as_percent_of_the_mean_size": 4.4, "mean_absolute_difference_in_changes_between_members_as_percent_of_their_mean_size": 2.5}, "r²SCAN against HSE06": {"on_each_member's_sign": {"agree": 8, "disagree": 0, "too_close_to_tell": 2}, "on_each_pair's_order": {"agree": 41, "disagree": 0, "too_close_to_tell": 4}, "mean_difference": -0.03, "mean_absolute_difference_as_percent_of_the_mean_size": 7.0, "mean_absolute_difference_in_changes_between_members_as_percent_of_their_mean_size": 9.5}}}]}